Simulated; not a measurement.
{"series": "Ir clusters on Ag(111)", "what_changes": "the number of atoms", "about": "These values are gathered from the members' own records, and the series may have further members that aren't given here. A pair of members is compared in the methods that have both. The methods disagree on it if two put it in opposite orders, each by more than any stated margin, and it's otherwise too close to tell if one is within that margin. Signs are counted likewise. A percentage is null where the mean size is within the margin. Agreement between methods doesn't show that they're right.", "quantities": [{"quantity": "heaped less flat, for the whole cluster (positive if flat is lower), in eV", "methods_and_checks": ["Slab DFT in our DFT code, on the lowest flat and heaped clusters that a search with learned potentials and DFT found. Each semilocal method relaxed those, and any hybrid's or VASP's values are single points. A positive binding is a gain. One that breaks or much stretches a bond of the slab counts as reacted, and is used only where no other was found, or where most clusters react. A cluster is heaped if an atom sits on top of others, or stands over 1.2 Å above one and clearly further from the slab, so an upright one counts. Any other is called flat, and can be tilted, puckered or even three-dimensional. Either may be a saddle. This method missed our own marks against measurements. In r²SCAN+rVV10, dimers' binding on metals had a median error of 47% (0.09 eV; always guessing the measured median gives 34%), too strong in 6 of 14, with the right sign in 10 of 11 changes over 0.1 eV. Lone atoms' binding, nearly all on metals, had a median error of 26% (0.53 eV; always guessing the measured median gives 15%), too strong in 21 of 26, with the right sign in 48 of 62 changes over 0.1 eV. Whether the flat cluster of six is the lower gave the observed wetting in 50 of 59 pairs, and wrongly said 'wets' in 9 and 'does not wet' in 0, while guessing that metals alone are wetted gets 50. No nitride, silica or passivated face was among these. The search can miss a form's lowest cluster, and the slab, its mesh or a sheet's cell can be too small. A search of twice the effort from another seed, on 25 random pairs whose surface mostly stays intact, ended over 0.1 eV lower for 8 of 129 structures and as much higher for 1 (by at most 1.2 eV, or 11% of that one's binding against free atoms). It found 6 forms that the first hadn't, and missed 3. With a denser mesh (and a metal one layer thicker) or a wider sheet, the binding per atom of 12 clusters of four against free atoms moved by at most 0.09 eV (2%). Heaped less flat moved by at most 0.11 eV (10% of its mean size), but for one case whose new search missed the lowest heap, by 2.0 eV."], "members": [{"member": "2 atoms", "r²SCAN+rVV10": 1.65, "RPBE": 1.13, "PBEsol": 1.69}, {"member": "4 atoms", "r²SCAN+rVV10": 1.54, "RPBE": 1.14, "PBEsol": 1.34}, {"member": "5 atoms", "note": "A reacted structure lies 1.0 eV lower in r²SCAN+rVV10. Its own record lists doubts.", "r²SCAN+rVV10": 0.52, "RPBE": 0.28, "PBEsol": 0.31}, {"member": "6 atoms", "note": "Its own record lists doubts.", "r²SCAN+rVV10": 0.69, "RPBE": 0.32, "PBEsol": 0.54}], "agreement": {"margin": 0.05, "all methods": {"on_each_member's_sign": {"agree": 4, "disagree": 0}, "on_each_pair's_order": {"agree": 4, "disagree": 0, "too_close_to_tell": 2}}, "RPBE against r²SCAN+rVV10": {"on_each_member's_sign": {"agree": 4, "disagree": 0}, "on_each_pair's_order": {"agree": 4, "disagree": 0, "too_close_to_tell": 2}, "mean_difference": -0.383, "mean_absolute_difference_as_percent_of_the_mean_size": 34.8, "mean_absolute_difference_in_changes_between_members_as_percent_of_their_mean_size": 20.5}, "PBEsol against r²SCAN+rVV10": {"on_each_member's_sign": {"agree": 4, "disagree": 0}, "on_each_pair's_order": {"agree": 6, "disagree": 0}, "mean_difference": -0.13, "mean_absolute_difference_as_percent_of_the_mean_size": 13.6, "mean_absolute_difference_in_changes_between_members_as_percent_of_their_mean_size": 18.9}}}, {"quantity": "binding of the last atom, against a lone adatom, in eV", "methods_and_checks": ["Slab DFT in our DFT code, on the lowest flat and heaped clusters that a search with learned potentials and DFT found. Each semilocal method relaxed those, and any hybrid's or VASP's values are single points. A positive binding is a gain. One that breaks or much stretches a bond of the slab counts as reacted, and is used only where no other was found, or where most clusters react. A cluster is heaped if an atom sits on top of others, or stands over 1.2 Å above one and clearly further from the slab, so an upright one counts. Any other is called flat, and can be tilted, puckered or even three-dimensional. Either may be a saddle. This method missed our own marks against measurements. In r²SCAN+rVV10, dimers' binding on metals had a median error of 47% (0.09 eV; always guessing the measured median gives 34%), too strong in 6 of 14, with the right sign in 10 of 11 changes over 0.1 eV. Lone atoms' binding, nearly all on metals, had a median error of 26% (0.53 eV; always guessing the measured median gives 15%), too strong in 21 of 26, with the right sign in 48 of 62 changes over 0.1 eV. Whether the flat cluster of six is the lower gave the observed wetting in 50 of 59 pairs, and wrongly said 'wets' in 9 and 'does not wet' in 0, while guessing that metals alone are wetted gets 50. No nitride, silica or passivated face was among these. The search can miss a form's lowest cluster, and the slab, its mesh or a sheet's cell can be too small. A search of twice the effort from another seed, on 25 random pairs whose surface mostly stays intact, ended over 0.1 eV lower for 8 of 129 structures and as much higher for 1 (by at most 1.2 eV, or 11% of that one's binding against free atoms). It found 6 forms that the first hadn't, and missed 3. With a denser mesh (and a metal one layer thicker) or a wider sheet, the binding per atom of 12 clusters of four against free atoms moved by at most 0.09 eV (2%). Heaped less flat moved by at most 0.11 eV (10% of its mean size), but for one case whose new search missed the lowest heap, by 2.0 eV."], "members": [{"member": "2 atoms", "r²SCAN+rVV10": 2.08, "RPBE": 2.03, "PBEsol": 2.19}, {"member": "3 atoms", "r²SCAN+rVV10": 2.31, "RPBE": 2.17, "PBEsol": 2.52}, {"member": "4 atoms", "r²SCAN+rVV10": 3.11, "RPBE": 2.88, "PBEsol": 3.15}, {"member": "5 atoms", "note": "A reacted structure lies 1.0 eV lower in r²SCAN+rVV10. Its own record lists doubts.", "r²SCAN+rVV10": 2.41, "RPBE": 2.32, "PBEsol": 2.65}, {"member": "6 atoms", "note": "Its own record lists doubts.", "r²SCAN+rVV10": 3.02, "RPBE": 3.01, "PBEsol": 3.33}], "agreement": {"margin": 0.05, "all methods": {"on_each_member's_sign": {"agree": 5, "disagree": 0}, "on_each_pair's_order": {"agree": 9, "disagree": 1}}, "RPBE against r²SCAN+rVV10": {"on_each_member's_sign": {"agree": 5, "disagree": 0}, "on_each_pair's_order": {"agree": 9, "disagree": 1}, "mean_difference": -0.104, "mean_absolute_difference_as_percent_of_the_mean_size": 4.0, "mean_absolute_difference_in_changes_between_members_as_percent_of_their_mean_size": 19.1}, "PBEsol against r²SCAN+rVV10": {"on_each_member's_sign": {"agree": 5, "disagree": 0}, "on_each_pair's_order": {"agree": 9, "disagree": 1}, "mean_difference": 0.182, "mean_absolute_difference_as_percent_of_the_mean_size": 7.0, "mean_absolute_difference_in_changes_between_members_as_percent_of_their_mean_size": 24.2}}}, {"quantity": "energy per atom over the bulk metal, in eV", "methods_and_checks": ["Slab DFT in our DFT code, on the lowest flat and heaped clusters that a search with learned potentials and DFT found. Each semilocal method relaxed those, and any hybrid's or VASP's values are single points. A positive binding is a gain. One that breaks or much stretches a bond of the slab counts as reacted, and is used only where no other was found, or where most clusters react. A cluster is heaped if an atom sits on top of others, or stands over 1.2 Å above one and clearly further from the slab, so an upright one counts. Any other is called flat, and can be tilted, puckered or even three-dimensional. Either may be a saddle. This method missed our own marks against measurements. In r²SCAN+rVV10, dimers' binding on metals had a median error of 47% (0.09 eV; always guessing the measured median gives 34%), too strong in 6 of 14, with the right sign in 10 of 11 changes over 0.1 eV. Lone atoms' binding, nearly all on metals, had a median error of 26% (0.53 eV; always guessing the measured median gives 15%), too strong in 21 of 26, with the right sign in 48 of 62 changes over 0.1 eV. Whether the flat cluster of six is the lower gave the observed wetting in 50 of 59 pairs, and wrongly said 'wets' in 9 and 'does not wet' in 0, while guessing that metals alone are wetted gets 50. No nitride, silica or passivated face was among these. The search can miss a form's lowest cluster, and the slab, its mesh or a sheet's cell can be too small. A search of twice the effort from another seed, on 25 random pairs whose surface mostly stays intact, ended over 0.1 eV lower for 8 of 129 structures and as much higher for 1 (by at most 1.2 eV, or 11% of that one's binding against free atoms). It found 6 forms that the first hadn't, and missed 3. With a denser mesh (and a metal one layer thicker) or a wider sheet, the binding per atom of 12 clusters of four against free atoms moved by at most 0.09 eV (2%). Heaped less flat moved by at most 0.11 eV (10% of its mean size), but for one case whose new search missed the lowest heap, by 2.0 eV."], "members": [{"member": "2 atoms", "r²SCAN+rVV10": 3.25, "RPBE": 2.92, "PBEsol": 3.42}, {"member": "3 atoms", "r²SCAN+rVV10": 2.83, "RPBE": 2.53, "PBEsol": 2.94}, {"member": "4 atoms", "r²SCAN+rVV10": 2.42, "RPBE": 2.16, "PBEsol": 2.55}, {"member": "5 atoms", "note": "A reacted structure lies 1.0 eV lower in r²SCAN+rVV10. Its own record lists doubts.", "r²SCAN+rVV10": 2.31, "RPBE": 2.05, "PBEsol": 2.41}, {"member": "6 atoms", "note": "Its own record lists doubts.", "r²SCAN+rVV10": 2.14, "RPBE": 1.87, "PBEsol": 2.21}], "agreement": {"margin": 0.04, "all methods": {"on_each_member's_sign": {"agree": 5, "disagree": 0}, "on_each_pair's_order": {"agree": 10, "disagree": 0}}, "RPBE against r²SCAN+rVV10": {"on_each_member's_sign": {"agree": 5, "disagree": 0}, "on_each_pair's_order": {"agree": 10, "disagree": 0}, "mean_difference": -0.284, "mean_absolute_difference_as_percent_of_the_mean_size": 11.0, "mean_absolute_difference_in_changes_between_members_as_percent_of_their_mean_size": 6.6}, "PBEsol against r²SCAN+rVV10": {"on_each_member's_sign": {"agree": 5, "disagree": 0}, "on_each_pair's_order": {"agree": 10, "disagree": 0}, "mean_difference": 0.116, "mean_absolute_difference_as_percent_of_the_mean_size": 4.5, "mean_absolute_difference_in_changes_between_members_as_percent_of_their_mean_size": 8.4}}}]}